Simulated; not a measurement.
{"series": "Wet etching by HF₂⁻, with 1 further water molecule: Si–SiH₃, with H or OH on the centre", "what_changes": "the number of OH groups on the centre", "about": "These values are gathered from the members' own records, and the series may have further members that aren't given here. A pair of members is compared in the methods that have both. The methods disagree on it if two put it in opposite orders, each by more than any stated margin, and it's otherwise too close to tell if one is within that margin. Signs are counted likewise. A percentage is null where the mean size is within the margin. Agreement between methods doesn't show that they're right.", "quantities": [{"quantity": "the free-energy barrier at 25 °C, in kJ/mol, as the largest rise from the separate reactants, their complex or an intermediate", "methods_and_checks": ["Each cluster is a free molecule, whose name gives the bond that breaks after a dash, or as atoms 1 and 2 of its SMILES, and one step's rate isn't a film's etch rate. The functionals' values are def2-TZVPD single points by PySCF 2.15.1, in SMD water unless another continuum is named, on B3LYP-D4's structures, which a learned potential proposed, and with B3LYP-D4's vibrations. Any CCSD(T) is Psi4 1.11's DLPNO, with MP2's correction to the basis limit and ωB97M-V's solvation. The separate reactants are the cluster alone, and the etchant with its waters, each at 1 mol/L but for water, which is pure. Every method's barrier is along the path whose top is the lowest found by ωB97M-V, though it may start from a minimum beside that path, and every method's highest free energy is on that same path, which needn't be the lowest by the other methods. These calculations missed their check against measurements. ωB97M-V's barriers are 13 kJ/mol (17%) off on average for molecules in water, and order 49 of 53 clearly different pairs rightly, but its differences are about as far off as the measured ones are large. Against films' etch rates it's 27 kJ/mol (30%) off for Si, Ge and their compounds, and 44 (54%) too low for metals' oxides. It orders only 24 of 35 clear pairs of films rightly, and wrongly makes nitride faster than silica in dilute HF, and Ge slower than Si in H₂O₂.", "The continuum alone hydrates a small ion too weakly, so with few waters the separate reactants lie too high, by tens of kJ/mol where there are none, and the levels above them are too low. The barrier can still be much higher, with so little water to carry a proton or hydrate the group that leaves."], "members": [{"member": "SiH₃–SiH₃", "note": "Associative. Its record lists a doubt.", "ωB97M-V": 95.1, "PBE0-D3(BJ)": 99.2, "r²SCAN-D4": 87.0, "LC-ωPBE-D3(BJ)": 111.1, "CCSD(T)": 106.2, "ωB97M-V in C-PCM": 94.0}, {"member": "Si(OH)₃–SiH₃", "note": "Associative.", "ωB97M-V": 48.3, "PBE0-D3(BJ)": 55.2, "r²SCAN-D4": 52.9, "LC-ωPBE-D3(BJ)": 74.0, "CCSD(T)": 51.4, "ωB97M-V in C-PCM": 44.3}], "agreement": {"margin": 4.0, "all methods": {"on_each_member's_sign": {"agree": 2, "disagree": 0}, "on_each_pair's_order": {"agree": 1, "disagree": 0}}, "PBE0-D3(BJ) against ωB97M-V": {"on_each_member's_sign": {"agree": 2, "disagree": 0}, "on_each_pair's_order": {"agree": 1, "disagree": 0}, "mean_difference": 5.5, "mean_absolute_difference_as_percent_of_the_mean_size": 7.7, "mean_absolute_difference_in_changes_between_members_as_percent_of_their_mean_size": 6.0}, "r²SCAN-D4 against ωB97M-V": {"on_each_member's_sign": {"agree": 2, "disagree": 0}, "on_each_pair's_order": {"agree": 1, "disagree": 0}, "mean_difference": -1.75, "mean_absolute_difference_as_percent_of_the_mean_size": 8.9, "mean_absolute_difference_in_changes_between_members_as_percent_of_their_mean_size": 27.1}, "LC-ωPBE-D3(BJ) against ωB97M-V": {"on_each_member's_sign": {"agree": 2, "disagree": 0}, "on_each_pair's_order": {"agree": 1, "disagree": 0}, "mean_difference": 20.9, "mean_absolute_difference_as_percent_of_the_mean_size": 29.1, "mean_absolute_difference_in_changes_between_members_as_percent_of_their_mean_size": 20.7}, "CCSD(T) against ωB97M-V": {"on_each_member's_sign": {"agree": 2, "disagree": 0}, "on_each_pair's_order": {"agree": 1, "disagree": 0}, "mean_difference": 7.1, "mean_absolute_difference_as_percent_of_the_mean_size": 9.9, "mean_absolute_difference_in_changes_between_members_as_percent_of_their_mean_size": 17.1}, "ωB97M-V in C-PCM against ωB97M-V": {"on_each_member's_sign": {"agree": 2, "disagree": 0}, "on_each_pair's_order": {"agree": 1, "disagree": 0}, "mean_difference": -2.55, "mean_absolute_difference_as_percent_of_the_mean_size": 3.6, "mean_absolute_difference_in_changes_between_members_as_percent_of_their_mean_size": 6.2}}}, {"quantity": "the path's highest free energy above the separate reactants at 25 °C, in kJ/mol", "methods_and_checks": ["Each cluster is a free molecule, whose name gives the bond that breaks after a dash, or as atoms 1 and 2 of its SMILES, and one step's rate isn't a film's etch rate. The functionals' values are def2-TZVPD single points by PySCF 2.15.1, in SMD water unless another continuum is named, on B3LYP-D4's structures, which a learned potential proposed, and with B3LYP-D4's vibrations. Any CCSD(T) is Psi4 1.11's DLPNO, with MP2's correction to the basis limit and ωB97M-V's solvation. The separate reactants are the cluster alone, and the etchant with its waters, each at 1 mol/L but for water, which is pure. Every method's barrier is along the path whose top is the lowest found by ωB97M-V, though it may start from a minimum beside that path, and every method's highest free energy is on that same path, which needn't be the lowest by the other methods. These calculations missed their check against measurements. ωB97M-V's barriers are 13 kJ/mol (17%) off on average for molecules in water, and order 49 of 53 clearly different pairs rightly, but its differences are about as far off as the measured ones are large. Against films' etch rates it's 27 kJ/mol (30%) off for Si, Ge and their compounds, and 44 (54%) too low for metals' oxides. It orders only 24 of 35 clear pairs of films rightly, and wrongly makes nitride faster than silica in dilute HF, and Ge slower than Si in H₂O₂.", "The continuum alone hydrates a small ion too weakly, so with few waters the separate reactants lie too high, by tens of kJ/mol where there are none, and the levels above them are too low. The barrier can still be much higher, with so little water to carry a proton or hydrate the group that leaves."], "members": [{"member": "SiH₃–SiH₃", "ωB97M-V": 95.1, "PBE0-D3(BJ)": 99.2, "r²SCAN-D4": 87.0, "LC-ωPBE-D3(BJ)": 111.1, "CCSD(T)": 106.2, "ωB97M-V in C-PCM": 94.0}, {"member": "Si(OH)₃–SiH₃", "ωB97M-V": 48.3, "PBE0-D3(BJ)": 55.2, "r²SCAN-D4": 50.5, "LC-ωPBE-D3(BJ)": 74.0, "CCSD(T)": 51.4, "ωB97M-V in C-PCM": 44.3}], "agreement": {"margin": 4.0, "all methods": {"on_each_member's_sign": {"agree": 2, "disagree": 0}, "on_each_pair's_order": {"agree": 1, "disagree": 0}}, "PBE0-D3(BJ) against ωB97M-V": {"on_each_member's_sign": {"agree": 2, "disagree": 0}, "on_each_pair's_order": {"agree": 1, "disagree": 0}, "mean_difference": 5.5, "mean_absolute_difference_as_percent_of_the_mean_size": 7.7, "mean_absolute_difference_in_changes_between_members_as_percent_of_their_mean_size": 6.0}, "r²SCAN-D4 against ωB97M-V": {"on_each_member's_sign": {"agree": 2, "disagree": 0}, "on_each_pair's_order": {"agree": 1, "disagree": 0}, "mean_difference": -2.95, "mean_absolute_difference_as_percent_of_the_mean_size": 7.2, "mean_absolute_difference_in_changes_between_members_as_percent_of_their_mean_size": 22.0}, "LC-ωPBE-D3(BJ) against ωB97M-V": {"on_each_member's_sign": {"agree": 2, "disagree": 0}, "on_each_pair's_order": {"agree": 1, "disagree": 0}, "mean_difference": 20.9, "mean_absolute_difference_as_percent_of_the_mean_size": 29.1, "mean_absolute_difference_in_changes_between_members_as_percent_of_their_mean_size": 20.7}, "CCSD(T) against ωB97M-V": {"on_each_member's_sign": {"agree": 2, "disagree": 0}, "on_each_pair's_order": {"agree": 1, "disagree": 0}, "mean_difference": 7.1, "mean_absolute_difference_as_percent_of_the_mean_size": 9.9, "mean_absolute_difference_in_changes_between_members_as_percent_of_their_mean_size": 17.1}, "ωB97M-V in C-PCM against ωB97M-V": {"on_each_member's_sign": {"agree": 2, "disagree": 0}, "on_each_pair's_order": {"agree": 1, "disagree": 0}, "mean_difference": -2.55, "mean_absolute_difference_as_percent_of_the_mean_size": 3.6, "mean_absolute_difference_in_changes_between_members_as_percent_of_their_mean_size": 6.2}}}]}